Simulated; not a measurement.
{"formula": "AgGaCl4", "space_group": "P-42c", "property": "effective masses", "method": {"name": "r²SCAN+rVV10 without spin–orbit coupling or phonons, as the bare bands' conductivity masses, averaged over each edge's carriers at 300 K", "program": "The DFT code and BoltzTraP2 26.3.1", "known_error": "We have no test on bands as narrow as its holes', whose masses depend strongly on the functional, and whose real carriers often hop as small polarons, while in our tests the electrons' masses of 12 semiconductors were 8% off HSE06's."}, "notes": ["A carrier's mass is the harmonic mean over directions.", "The distance to the next band is the least at one k-point, among the states within 0.1 eV of the edge.", "Spin–orbit coupling splits a degenerate valence top, and can make the holes' density-of-states mass lighter.", "The remaining notes are on the crystal's structure and ground state.", "r²SCAN+rVV10 puts Cu's and Ag's filled d levels too high, so such a compound's gap is typically 1 to 2 eV too narrow, and can close."], "caution": "Some of these results are doubtful; see the notes after them.", "values": {"electron_mass_mₑ": 0.47, "electron_masses_by_direction_mₑ": {"in the ab plane": 0.48, "along c": 0.46}, "electron_density_of_states_mass_mₑ": 0.46, "effective_density_of_conduction_states_at_300_K_per_cm3": 7.9e+18, "conduction_bottom_at": "Γ", "distance_to_the_next_conduction_band_eV": 0.98, "hole_mass_mₑ": 7.4, "hole_masses_by_direction_mₑ": {"in the ab plane": 6.0, "along c": 14}, "hole_density_of_states_mass_mₑ": 14, "effective_density_of_valence_states_at_300_K_per_cm3": 1.3e+21, "valence_top_at": "A", "distance_to_the_next_valence_band_eV": 0.0}, "structure": {"cell": {"a": 5.471, "c": 11.029}, "sites": [["Ag", "2e", 0, 0, 0], ["Ga", "2b", 0.5, 0, 0.25], ["Cl", "8n", 0.2479, 0.282, 0.6378]], "relaxed_in": "r²SCAN+rVV10", "starting_structure": "a guess, made by putting other elements into another crystal's structure, and relaxing or resizing it with learned potentials"}, "ground_state": {"method": "r²SCAN+rVV10", "program": "dft", "energy_above_hull_meV_per_atom": 25, "magnetic_order": "none"}, "notes_on_the_results": {"notes": ["The valence band comes within 0.02 eV of its top at Γ too.", "Two bands meet at the valence top, to within 5 meV.", "With spin–orbit coupling the valence top is at M, so the holes' masses may differ from these.", "The remaining notes are on the crystal's structure and ground state.", "The crystal lies 25 meV per atom above another structure of this formula, one built by analogy with a form of LiGaCl₄, in space group P2_1/c."]}, "run_times": {"this_property": ["r²SCAN+rVV10 single point with band energies, 2 runs (12 atoms, 32 k-points): 14 s (bands at 1 k-point) and 27 s (bands at 30 k-points) on 4 vCPUs (Intel Xeon).", "r²SCAN+rVV10 single point with band energies, 4 runs (12 atoms, 32 k-points): from 11 s (bands at 150 k-points) to 33 s (bands at 320 k-points) on 16 vCPUs (Intel Xeon), summing to 92 s.", "BoltzTraP2, band interpolation and Boltzmann transport (12 atoms, 7 bands, 351 irreducible k-points): 6 s on 4 vCPUs (AMD EPYC).", "Together these used 28 vCPU-minutes."]}}